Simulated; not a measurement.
{"property": "nucleation of a metal on a surface: a small cluster, flat against heaped", "metal": "Ta", "atoms": 6, "substrate": "monolayer h-BN", "series": ["Ta clusters on monolayer h-BN, by the number of atoms", "Clusters of 6 atoms on monolayer h-BN, by the metal", "Clusters of 6 Ta atoms, by the substrate"], "slab": "It's one free-standing layer. Its cell has 50 atoms.", "method": "Plane-wave PAW DFT, with a dipole correction, a 2×2 k-mesh and 0.03 eV of Gaussian smearing, from which the energies are extrapolated to none. r²SCAN+rVV10 (cutoff 510 eV) chose the structures. PBEsol (510 eV) and rev-vdW-DF2 (510 eV) relaxed those again wherever they give a value, with no wider search. Each of these has its own lattice constant. HSE06+D3(BJ) (510 eV) gives single points on r²SCAN+rVV10's structures. In the DFT code each final energy had a search for lower electronic states with collinear spins, which doesn't try every magnetic order. There is no spin–orbit, zero-point or thermal term, and no vibrations were calculated. The free atom is in each method's lowest state, which needn't be the real atom's.", "search": "The learned potentials PET-MAD-S v1.6.0 and PET-OMat-S v1.0.0 (with D3) and a third one relaxed 490 random, grown and altered starts, and any that split or came within 4.3 Å of its periodic image was dropped. r²SCAN+rVV10 at 450 eV on a 1×1 k-mesh shifted off Γ began to relax 22 of their low structures, and went on with 7, of which 2 had the full settings. A potential also chose some of the relaxations' steps, but every structure here ends on DFT's own forces (at most 0.06 eV/Å, or 0.08 in the other relaxed methods). In PBEsol the lone adatom is a lower one, at another site or spin than the one that is printed, from a separate search for its diffusion in the same cell. The clusters had no such search, so that is left out of the agreement on the binding's sign.", "definitions": "A cluster is heaped if an atom sits on top of others, or stands over 1.2 Å above one and clearly further from the slab, so an upright one counts. Any other is called flat, and can be tilted, puckered or even three-dimensional. Either may be a saddle. One under which a bond of the slab has parted counts apart, as reacted. Reactions, alloying and defects weren't searched for. But for their difference, the energies are of the lower of flat and heaped, and a positive binding is a gain.", "known_errors": "This method missed our own marks against measurements. In r²SCAN+rVV10, dimers' binding on metals had a median error of 47% (0.09 eV; always guessing the measured median gives 34%), too strong in 6 of 14, with the right sign in 10 of 11 changes over 0.1 eV. Lone atoms' binding, nearly all on metals, had a median error of 26% (0.53 eV; always guessing the measured median gives 15%), too strong in 21 of 26, with the right sign in 48 of 62 changes over 0.1 eV. Whether the flat cluster of six is the lower gave the observed wetting in 50 of 59 pairs, and wrongly said 'wets' in 9 and 'does not wet' in 0, while guessing that metals alone are wetted gets 50. No nitride, silica or passivated face was among these. A search of twice the effort from another seed, on 25 random pairs of this sort, ended over 0.1 eV lower for 8 of 129 structures and as much higher for 1 (by at most 1.2 eV, or 11% of that one's binding against free atoms). It found 6 forms that the first hadn't, and missed 3. With a denser mesh (and a metal one layer thicker) or a wider sheet, the binding per atom of 12 clusters of four against free atoms moved by at most 0.09 eV (2%). Heaped less flat moved by at most 0.11 eV (10% of its mean size), but for one case whose new search missed the lowest heap, by 2.0 eV.", "energies_eV": {"heaped less flat, for the whole cluster (positive if flat is lower)": {"r²SCAN+rVV10": -2.05, "PBEsol": -1.93, "rev-vdW-DF2": -2.11, "HSE06+D3(BJ)": -1.86}, "binding per atom, against lone adatoms": {"r²SCAN+rVV10": 4.28, "PBEsol": 4.75, "rev-vdW-DF2": 4.61, "HSE06+D3(BJ)": 4.22}, "binding of the last atom, against a lone adatom": {"r²SCAN+rVV10": 5.32, "PBEsol": 5.87, "rev-vdW-DF2": 5.7}, "energy per atom over the bulk metal": {"r²SCAN+rVV10": 3.22, "PBEsol": 3.06, "rev-vdW-DF2": 2.96}, "binding per atom, against free atoms": {"r²SCAN+rVV10": 5.08, "PBEsol": 5.87, "rev-vdW-DF2": 5.3, "HSE06+D3(BJ)": 4.86}, "binding against two clusters, of 4 and 2 atoms": {"r²SCAN+rVV10": 6.58, "PBEsol": 6.91, "rev-vdW-DF2": 6.66, "HSE06+D3(BJ)": 6.54}, "binding against two clusters, of 3 and 3 atoms": {"r²SCAN+rVV10": 4.81, "PBEsol": 4.4, "rev-vdW-DF2": 4.43}}, "agreement_on_the_sign": {"heaped less flat, for the whole cluster (positive if flat is lower)": "all 4 methods agree", "binding per atom, against lone adatoms": "all 3 methods agree"}, "structures_in_r²SCAN+rVV10": {"surface_cell_ang": [[12.5, 0.0], [6.25, 10.82]], "flat": {"shape": "planar", "raised_atoms": 0, "distances_between_neighbours_ang": [2.38, 2.42, 2.51, 2.59, 2.62, 2.63, 2.71, 2.78, 2.85], "each_atom's_nearest_in_the_slab_ang": ["N 2.18, B 2.48, B 2.51, B 2.51", "N 2.23, B 2.54, B 2.54", "N 2.22, B 2.44", "N 2.22, B 2.48, B 2.52", "N 2.29, B 2.48", "N 2.25, B 2.44"], "heights_over_the_clean_slab's_highest_atom_but_H_ang": [2.55, 2.43, 2.58, 2.47, 2.54, 2.51], "largest_move_of_a_slab_atom_but_H_ang": 0.58, "bader_charge_e": 1.95, "atoms'_Hirshfeld_moments_muB": [0.1, 0.1, 0.3, 0.5, 0.8, 0.1], "moment_of_the_cell_muB": 2.0, "highest_filled_and_lowest_empty_level_on_the_mesh_from_the_vacuum_eV": [-3.76, -3.37], "binding_within_the_cluster_lifted_off_and_frozen_eV": 22.78, "binding_of_that_frozen_cluster_to_the_slab_eV": 5.67, "distance_to_its_periodic_image_ang": 7.1, "atoms_from_its_middle_ang": ["Ta -0.57 -0.02 0.04", "Ta 0.90 2.42 -0.08", "Ta 1.94 0.02 0.07", "Ta 0.81 -2.44 -0.04", "Ta -1.51 2.43 0.03", "Ta -1.57 -2.41 -0.01"], "nearest_slab_atoms_ang": ["N -0.48 -0.03 -2.15", "N 2.09 -0.04 -2.14", "N 0.82 -2.24 -2.26", "N 0.81 2.17 -2.29", "N -1.74 -2.23 -2.25", "N -1.75 2.19 -2.23", "B -0.47 -2.98 -2.11", "B 0.79 -0.77 -1.94", "B -0.47 1.45 -1.99", "B -1.76 -0.77 -2.01", "B 2.08 1.43 -2.12", "B 0.79 3.60 -2.56", "B 2.06 -2.93 -2.53", "B -1.72 3.61 -2.57", "B -2.98 -2.93 -2.49", "B 3.31 -0.76 -2.47", "B -2.99 1.41 -2.40", "N 2.04 4.30 -2.58", "N 3.31 2.14 -2.45", "N -2.99 -0.02 -2.35"]}, "heaped": {"shape": "three-dimensional", "raised_atoms": 3, "distances_between_neighbours_ang": [2.47, 2.47, 2.51, 2.51, 2.62, 2.64, 2.64, 2.66, 2.66, 2.71, 3.03, 3.03, 3.2], "each_atom's_nearest_in_the_slab_ang": ["B 4.52", "N 2.35, B 2.63, B 2.63", "N 2.28, B 2.54, B 2.58", "N 2.28, B 2.54, B 2.58", "B 4.30", "B 4.52"], "heights_over_the_clean_slab's_highest_atom_but_H_ang": [4.88, 2.58, 2.43, 2.43, 4.68, 4.88], "largest_move_of_a_slab_atom_but_H_ang": 0.39, "bader_charge_e": 1.07, "atoms'_Hirshfeld_moments_muB": [0.0, -0.1, 0.0, 0.0, 0.1, 0.0], "moment_of_the_cell_muB": 0.0, "highest_filled_and_lowest_empty_level_on_the_mesh_from_the_vacuum_eV": [-3.46, -2.62], "binding_within_the_cluster_lifted_off_and_frozen_eV": 28.06, "binding_of_that_frozen_cluster_to_the_slab_eV": 2.43, "distance_to_its_periodic_image_ang": 9.8, "atoms_from_its_middle_ang": ["Ta 1.43 0.69 1.23", "Ta 1.05 -0.61 -1.06", "Ta -1.45 -0.73 -1.22", "Ta -0.10 1.62 -1.21", "Ta -1.04 0.60 1.03", "Ta 0.12 -1.58 1.23"], "nearest_slab_atoms_ang": ["N -0.08 1.52 -3.49", "N -1.36 -0.69 -3.49", "N 1.19 -0.69 -3.40", "B -1.36 0.79 -3.25", "B -0.09 -1.42 -3.28", "B 1.19 0.79 -3.28", "B -2.60 -1.40 -3.65", "B -0.09 2.95 -3.65", "B 2.43 -1.40 -3.59"]}}, "states_in_HSE06+D3(BJ)": {"flat": {"moment_of_the_cell_muB": 2.0, "highest_filled_and_lowest_empty_level_on_the_mesh_from_the_vacuum_eV": [-3.69, -3.05]}, "heaped": {"moment_of_the_cell_muB": 0.0, "highest_filled_and_lowest_empty_level_on_the_mesh_from_the_vacuum_eV": [-3.55, -2.4]}, "clean slab": {"band_edges_from_the_vacuum_on_a_3x3_mesh_through_Gamma_eV": [-6.57, -0.9]}, "D3's_part_of_heaped_less_flat_which_can_jump_with_coordination_eV": 0.64}, "lone_adatom": {"binding_against_the_free_atom_eV": {"r²SCAN+rVV10": 0.8, "PBEsol": 1.12, "rev-vdW-DF2": 0.69, "HSE06+D3(BJ)": 0.64}, "in_r²SCAN+rVV10": {"each_atom's_nearest_in_the_slab_ang": ["N 2.29"], "heights_over_the_clean_slab's_highest_atom_but_H_ang": [2.35], "largest_move_of_a_slab_atom_but_H_ang": 0.08, "bader_charge_e": 0.27, "atoms'_Hirshfeld_moments_muB": [4.2], "moment_of_the_cell_muB": 5.0, "highest_filled_and_lowest_empty_level_on_the_mesh_from_the_vacuum_eV": [-3.36, -2.11]}}, "free_atom's_unpaired_electrons": {"r²SCAN+rVV10": 3.0, "PBEsol": 3.0, "rev-vdW-DF2": 3.0, "HSE06+D3(BJ)": 3.0}, "bulk_metal_cohesive_energy_eV": {"r²SCAN+rVV10": 8.3, "PBEsol": 8.93, "rev-vdW-DF2": 8.26}, "clean_slab_in_r²SCAN+rVV10": {"band_edges_from_the_vacuum_on_a_3x3_mesh_through_Gamma_eV": [-6.04, -0.84]}, "other_runs": "Those of the lone adatom, the clean slab and the other references are in this pair's record of two atoms, and each smaller cluster's in its own.", "run_times": ["relaxations with a learned potential, and not DFT, 5 runs (56 atoms): 1 to 20 s each on one shared H100.", "search for a cluster's structures on the learned potential PET-MAD-S v1.6.0 (56 atoms): 404 s on 8 vCPUs (AMD EPYC).", "search for a cluster's structures on the learned potential PET-OMat-S v1.0.0 (56 atoms): 269 s on 8 vCPUs (AMD EPYC).", "r²SCAN+rVV10 points of a first look at a cluster, in the DFT code, 13 runs (56 atoms): 99 to 552 s each on 8 vCPUs (AMD EPYC, AMD EPYC 9755, Intel Xeon).", "r²SCAN+rVV10 points of a first look at a cluster (first steps chosen on PET-MAD-S v1.6.0, corrected to them), in the DFT code, 5 runs (56 atoms): 135 to 281 s each on 8 vCPUs (AMD EPYC, AMD EPYC 9755).", "r²SCAN+rVV10 points of a first look at a cluster (first steps chosen on PET-OMat-S v1.0.0, corrected to them), in the DFT code, 4 runs (56 atoms): 155 to 603 s each on 8 vCPUs (AMD EPYC, Intel Xeon).", "r²SCAN+rVV10 points that relax a cluster (first steps chosen on PET-OMat-S v1.0.0, corrected to them), in the DFT code, 2 runs (56 atoms): 153 to 377 s each on 8 vCPUs (AMD EPYC, AMD EPYC 9755).", "r²SCAN+rVV10 points that relax a cluster, in the DFT code, 3 runs (56 atoms): 73 to 248 s each on 8 vCPUs (AMD EPYC, Intel Xeon).", "r²SCAN+rVV10 points that relax a cluster (first steps chosen on PET-MAD-S v1.6.0, corrected to them), in the DFT code, 2 runs (56 atoms): 278 to 339 s each on 8 vCPUs (Intel Xeon).", "r²SCAN+rVV10 points that relax a cluster, with the search for lower states (first steps chosen on PET-OMat-S v1.0.0, corrected to them), in the DFT code (56 atoms): 215 s on 16 vCPUs (AMD EPYC).", "r²SCAN+rVV10 points that relax a cluster, with the search for lower states, in the DFT code (56 atoms): 1,109 s on 16 vCPUs (Intel Xeon).", "PBEsol points that relax a cluster, with the search for lower states (first steps chosen on PET-OMat-S v1.0.0, corrected to them), in the DFT code (56 atoms): 600 s on 16 vCPUs (AMD EPYC).", "rev-vdW-DF2 points that relax a cluster, with the search for lower states (first steps chosen on PET-OMat-S v1.0.0, corrected to them), in the DFT code (56 atoms): 244 s on 16 vCPUs (AMD EPYC 9755).", "HSE06+D3(BJ) single point of a cluster on its slab, with the search for lower states, in the DFT code, 2 runs (56 atoms): 2,089 to 4,090 s each on 32 vCPUs (AMD EPYC 9755, Intel Xeon).", "r²SCAN+rVV10 single points of a cluster lifted off its slab, with the search for lower states, in the DFT code, 2 runs (6 atoms): 447 to 482 s each on 8 vCPUs (AMD EPYC 9755, Intel Xeon).", "PBEsol points that relax a cluster, with the search for lower states, in the DFT code (56 atoms): 294 s on 16 vCPUs (AMD EPYC).", "rev-vdW-DF2 points that relax a cluster, with the search for lower states, in the DFT code (56 atoms): 227 s on 16 vCPUs (Intel Xeon Platinum 8488C)."]}